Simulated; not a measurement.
{"formula": "Ba2Sc2Si2O", "space_group": "I4/mmm", "property": "orbital make-up of the electronic states", "method": {"name": "r²SCAN+rVV10, with Löwdin's projections of the states", "program": "our DFT code", "known_error": "In our tests on 61 crystals, our DFT code and VASP agreed within 0.05 eV on a centre and 1 point on a share nine times in ten, but another choice of orbitals often changes a share by 10 to 60% of itself, and typically moves a centre by 0.1 eV, or by 0.3 for an early metal's d and 0.7 for a metal's p."}, "notes": ["Our DFT code projects the states on free atoms' orbitals, made orthogonal by Löwdin's method, and our own script averages over energy, so counts and shares are approximate.", "A shell's centre is the mean energy of the middle 80% of its filled states, over all its element's atoms, and its marks are the means around their 10% and 90% points. Its count includes its share of the bonds, so a formally empty shell has one too.", "What a shell has below the lowest energy that is counted, as in the 2s bands of N, O and F, is left out, so its count can be short.", "Energies are from the Fermi level, and states are counted down to −12 eV, or −17 for Ba 5p. A shell may have gaps between its marks, so its centre is a mean and needn't be a level. Weight in a distant band can pull a mark far out, and the centre too.", "Densities of states are of both spins, and are converged to about 5%, except beside narrow peaks and in dips. Those at the Fermi level are averaged over about 0.1 eV, so beside a steep edge they take in its tail.", "The rest of the states lies in shells that aren't named, such as most elements' outer s, or in no orbital, as between the atoms. Most metals' empty p shells aren't projected on, so their neighbours' counts and shares take in part of that weight.", "The empty d shell of Ba is projected on for the shares, and not for the counts.", "The d shells of Ba and Sc are wide enough to take in part of the neighbours' states, so their weight in the filled states and at the Fermi level can be too high.", "These states are calculated without spin–orbit coupling, which would split Ba 5p."], "caution": "The crystal's structure or ground state is in some doubt; see the notes after the results.", "structure": {"cell": {"a": 4.429, "c": 17.324}, "sites": [["Ba", "4e", 0, 0, 0.1696], ["Sc", "4c", 0, 0.5, 0], ["Si", "4e", 0, 0, 0.3925], ["O", "2a", 0, 0, 0]], "relaxed_in": "r²SCAN+rVV10", "starting_structure": "a guess, made by putting other elements into another crystal's structure, and relaxing or resizing it with learned potentials"}, "values": {"filled_shells": {"Ba 5p": {"electrons_per_atom": 5.9, "centre_eV": -13.89, "lower_mark_eV": -14.2, "upper_mark_eV": -13.4}, "Sc 3d": {"electrons_per_atom": 1.6, "centre_eV": -2.79, "lower_mark_eV": -6.5, "upper_mark_eV": -1.0}, "Si 3p": {"electrons_per_atom": 3.8, "centre_eV": -1.66, "lower_mark_eV": -2.7, "upper_mark_eV": -0.7}, "O 2p": {"electrons_per_atom": 5.0, "centre_eV": -5.51, "lower_mark_eV": -6.3, "upper_mark_eV": -4.9}}, "states_at_the_fermi_level_per_eV_per_atom": 0.014, "mean_states_per_eV_per_atom_in_ranges_from_the_fermi_level": {"−1.5 to 0 eV": 0.52, "−0.3 to 0 eV": 0.043, "0 to 0.3 eV": 0.15, "0 to 1.5 eV": 0.74}, "shares_at_the_fermi_level_percent": {"Si 3p": 41, "Ba 5d": 35, "Sc 3d": 17, "O 2p": 2, "the rest": 5}, "states_at_the_fermi_level_per_eV_per_atom_of_its_element": {"Ba 5d": 0.017, "Sc 3d": 0.008, "Si 3p": 0.021, "O 2p": 0.002}}, "ground_state": {"method": "r²SCAN+rVV10", "program": "our DFT code", "energy_above_hull_meV_per_atom": 0, "magnetic_order": "none"}, "notes_on_the_results": {"notes": ["Within 1.5 eV of the Fermi level the density of states, per eV and atom and averaged over about 0.1 eV, is highest (1.79) at −1.45 eV. It stays above half of that from −1.63 to −1.27 eV, which reaches beyond those 1.5 eV. Within 1.5 eV of the Fermi level it is lowest (0.010) at −0.05 eV.", "The remaining notes are on the crystal's structure and ground state.", "The ground state's bands, in r²SCAN+rVV10, touch or overlap only slightly, and that functional can close a real gap."]}, "run_times": {"this_property": ["Our DFT code, r²SCAN+rVV10 single point with density of states, 2 runs (7 atoms, 8×8×8 k-mesh, 15×15×15 k-mesh for the density of states): 12 to 19 s each on 16 vCPUs (AMD EPYC).", "Of these, the runs added for the analysis of the shells (methods run: r²SCAN+rVV10) used 3.2 vCPU-minutes.", "Of these, the runs added for the analysis of the Fermi level (methods run: r²SCAN+rVV10) used 5.1 vCPU-minutes.", "A calculation may also rest on runs that weren't added for it."]}}